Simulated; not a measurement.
{"film": "amorphous In–Ga–Zn oxide (In:Ga:Zn = 1:1:2)", "defect": "one added F", "series": "Added F atoms in amorphous In–Ga–Zn oxide (In:Ga:Zn = 1:1:2), from site to site", "method": "Plane-wave PAW DFT in our DFT code, at the one k-point (¼, ¼, ¼) and at the film's own fixed lattice. r²SCAN found the structures, with the middle of a smooth cutoff at 330 eV in the searches and then at 540 eV. HSE06, DD-PBE0 and HISS are single points at those structures, at 510 eV. DD-PBE0 has 1/ε∞ = 0.28 of exact exchange, by the film's calculated ε∞, and HISS is a double range-separated hybrid. An even number of electrons was relaxed without spin, and then tested for a lower magnetic state in r²SCAN, but not in the hybrids. \"HSE06, relaxed\" is no single point, but has each structure converged again in HSE06. At each charge DFT relaxed starting structures about the site. Where a first round of those gave a form of the wanted sort, with an even number of electrons, a learned potential proposed more. The lowest form of that sort was taken, which needn't be the lowest in the cell. Where hops were searched, it then settled, step by step, into any lower minimum that it reaches with its charge kept, either over less than 0.2 eV or, if that minimum is no hop away, by a way no higher than its lowest hop. The film wasn't annealed about it. Only the ion F⁻ was searched, between the film's atoms or in the place of an O that it pushes out. The first starts lay within about 3.5 Å of the chosen O, and were followed wherever they relaxed to. A hop moves the defect by over 1.5 Å, or changes which anions are bonded to each other. It keeps its charge all the way, and in r²SCAN has a barrier back of at least 0.15 eV. Ways on which the charge leaves for a band weren't aimed at, and don't count. A move of under 2.5 Å counts only if the ion both loses a metal and gains one. Changing places with an O was hardly searched. A hop may only cross the void that it's in, and leaving that can take several times as much, so the lowest doesn't show how mobile it is. A hop's barrier is r²SCAN's highest saddle over the start, with no zero-point energy or correction for images. Where it has several, those within 0.1 eV of that one were tested too, and some lower ones, as where its prefactor is large. Its rate adds the waiting time over any of them that lengthens the wait by a quarter or more in some method. An untested one may still be the slowest. A rate is along that one way, and counts no time in any minimum but the start. A hop's end may fall further. A single hop may be undone, so these aren't the activation energies of diffusion. Climbing-image nudged elastic bands (NEBs) ran towards the likeliest neighbouring minima. A saddle was sought at each hump, and any that converged was relaxed down both sides, until saddles, or NEBs with no hump, joined the two ends, or a few rounds had run. The lowest hops found are given, with each sort of end in turn. Rates are from harmonic transition-state theory with quantum modes and no thermal expansion, times Skodje and Truhlar's tunnelling factor for a parabolic barrier. A prefactor is one saddle's rate divided by exp(−barrier/kT), so it includes the zero-point energy, which the barrier leaves out. Every method's rate has r²SCAN's prefactor, in which any other mode within 15 cm⁻¹ of zero counts as 15. The modes are the whole cell's, at the lower cutoff. Structures and charges are r²SCAN's. A way that was still unjoined after a few rounds of NEBs was dropped, unless those put it under every joined hop, in which case more were run. In, Ga and Zn count as bonded to O, F or N within 2.65, 2.35 and 2.5 Å, and to Cl within 0.35 more. Two anions are bonded within 2.1 Å, or 2.3 with Cl. A metal's count of O leaves out an added O₂. Its bond to O is broken or made if it passes that length by 0.15 Å on both sides.", "film's_making": "The film is modelled by 8 cubic, periodic and stoichiometric cells of 162 atoms, with no surface and no hydrogen of their own. A learned potential cooled each from a melt, at 30 K/ps from 1,900 to 700 K, at no pressure. Most compositions were cooled more slowly, but those like this one then tend to crystallise. r²SCAN relaxed the cells to zero pressure, though a cube keeps a shear stress of about 1 GPa, and aged them: it put a vacancy (neutral, and +2) or a proton at each O, or a hydride beside each metal atom, relaxed, undid that and relaxed again, and kept any form that was over 0.04 eV lower with no O–O or metal–metal bond. A wider search can still find lower ones. A sputtered or ALD film isn't made so, and its structure may differ.", "known_errors": "At 14 sites of seven such defects in two compositions, r²SCAN's search was repeated with about twice the starts and paths. Two, of F and Cl in an O's place, found lower starts and hadn't ended. Of the others' 14 lowest barriers, eight stayed within 0.05 eV, and six fell, by 3 to 23%, so a lower hop is often missed. Converged again in cells four times as large, in r²SCAN at the lower cutoff, 13 barriers moved by 0.06 eV (root mean square; 4% of their mean), and one of them by about 20%. Another, which moves 26 atoms, didn't converge there. At the same structures, 94 r²SCAN barriers, none of them O₂'s, differed in VASP by 0.05 eV (root mean square; 4% of their mean), and the oxide ion's by 9%. Against the RPA at the same structures, 131 barriers of F, Cl, N₂ and the oxide ion differed by 8% in r²SCAN, 4% in HSE06, 5% in DD-PBE0 and 14% in HISS (root mean squares, over their mean of 1.3 eV). These defects' prefactors weren't tested, and nor was the harmonic approximation.", "lab_check": "We know of no measured barrier or rate that is surely this defect's, so these values are unchecked.", "cell": {"atoms": "In18 Ga18 Zn36 O90", "side_Å": 12.73, "film's_density_g/cm³": 5.67}, "site": "cell 8, site 79, an O that was chosen at random, apart from its cell's others", "charges": [{"charge": "−1", "start": {"it_is": "a fluoride ion", "its_anions": [{"atom": "F", "its_metals_(and_how_many_O_each_has)": "Ga at 1.91 Å (4 O), In at 2.22 Å (4 O)", "Bader_charge_e": -0.78}]}, "search": "42 relaxations at neighbouring places, 40 NEBs and 50 saddles, some of which may be the same", "hops": [{"hop": "F moves to another place", "its_move_Å": 3.72, "its_metals": {"kept": "none", "lost": "InGa", "gained": "GaZn2"}, "saddles_on_the_way": 3, "film's_change": {"furthest_move": "F by 3.72 Å", "move_over_0.5_Å": "1 F, 6 O and 2 Ga", "bonds_broken": "2 In–O, 2 Ga–O and 2 Zn–O", "bonds_made": "1 In–O, 1 Ga–O and 3 Zn–O"}, "saddle": {"its_unstable_mode_moves_most": "F", "its_anions": [{"atom": "F", "its_metals_(and_how_many_O_each_has)": "Zn at 1.94 Å (4 O), Zn at 2.11 Å (4 O)", "Bader_charge_e": -0.8}], "atoms_within_3.5_Å_of_the_moving_F_xyz": "F 0.00 0.00 0.00; Zn -1.39 1.35 -0.06; Zn 1.67 1.13 0.62; O 2.04 -0.89 1.02; O 0.21 2.50 0.34; Ga -0.44 -1.21 -2.23; O -1.89 -0.21 -1.80; O 0.57 -2.28 -1.17; Zn 2.25 -1.33 -0.94; Ga 0.75 -1.62 2.20; O -1.12 -1.84 2.04; O -3.05 0.26 0.72; O 0.78 -0.15 -3.15", "imaginary_wavenumber_cm⁻¹": 110}, "end": {"it_is": "a fluoride ion", "its_anions": [{"atom": "F", "its_metals_(and_how_many_O_each_has)": "Zn at 2.06 Å (4 O), Zn at 2.08 Å (4 O), Ga at 2.27 Å (4 O)", "Bader_charge_e": -0.81}]}, "end_over_the_start_eV": {"r²SCAN": 0.94, "HSE06": 0.95, "DD-PBE0": 0.95, "HISS": 0.97, "HSE06, relaxed": 0.95}, "barrier_eV": {"r²SCAN": 1.3, "HSE06": 1.29, "DD-PBE0": 1.28, "HISS": 1.29, "HSE06, relaxed": 1.3}, "barrier's_range_across_methods": {"eV": 0.02, "percent_of_their_mean": 1}, "zero-point_change_eV": -0.02, "rates": {"100 °C": {"prefactor_THz": 18.0, "log10_of_the_rate_per_second": {"r²SCAN": -4.3, "HSE06": -4.1, "DD-PBE0": -4.1, "HISS": -4.2, "HSE06, relaxed": -4.3}, "range_in_decades": 0.2}, "250 °C": {"prefactor_THz": 18.0, "log10_of_the_rate_per_second": {"r²SCAN": 0.7, "HSE06": 0.9, "DD-PBE0": 0.9, "HISS": 0.8, "HSE06, relaxed": 0.7}, "range_in_decades": 0.2}, "400 °C": {"prefactor_THz": 19.0, "log10_of_the_rate_per_second": {"r²SCAN": 3.5, "HSE06": 3.6, "DD-PBE0": 3.6, "HISS": 3.6, "HSE06, relaxed": 3.5}, "range_in_decades": 0.1}}}, {"hop": "F moves to another place", "its_move_Å": 3.55, "its_metals": {"kept": "In", "lost": "Ga", "gained": "InZn"}, "saddles_on_the_way": 5, "film's_change": {"furthest_move": "F by 3.55 Å", "move_over_0.5_Å": "1 F, 7 O and 1 Ga", "bonds_broken": "3 In–O, 2 Ga–O and 3 Zn–O", "bonds_made": "2 Ga–O and 3 Zn–O"}, "saddle": {"its_unstable_mode_moves_most": "F", "its_anions": [{"atom": "F", "its_metals_(and_how_many_O_each_has)": "Zn at 1.95 Å (4 O), Zn at 2.14 Å (3 O), In at 2.21 Å (4 O)", "Bader_charge_e": -0.8}], "atoms_within_3.5_Å_of_the_moving_F_xyz": "F 0.00 0.00 0.00; Zn 0.79 0.34 -1.75; Zn -0.22 1.86 1.02; In -0.54 -1.34 1.67; O 0.15 0.50 2.32; O -1.95 -1.69 0.17; O -0.78 1.53 -1.98; O 0.12 -1.39 -2.47; In -2.59 0.84 -0.94; O 2.52 0.77 -1.33; O -2.06 2.25 0.66; O 0.81 -2.94 1.15; In -1.65 -2.47 -1.78", "imaginary_wavenumber_cm⁻¹": 77}, "end": {"it_is": "a fluoride ion", "its_anions": [{"atom": "F", "its_metals_(and_how_many_O_each_has)": "Zn at 2.03 Å (3 O), In at 2.22 Å (5 O), In at 2.24 Å (4 O)", "Bader_charge_e": -0.81}]}, "end_over_the_start_eV": {"r²SCAN": 1.13, "HSE06": 1.06, "DD-PBE0": 1.05, "HISS": 1.07, "HSE06, relaxed": 1.07}, "barrier_eV": {"r²SCAN": 1.33, "HSE06": 1.23, "DD-PBE0": 1.21, "HISS": 1.18, "HSE06, relaxed": 1.25}, "barrier's_range_across_methods": {"eV": 0.16, "percent_of_their_mean": 13}, "zero-point_change_eV": 0.01, "other_saddles_that_slow_it": [{"over_r²SCAN's_highest_eV": {"r²SCAN": -0.13, "HSE06": -0.09, "DD-PBE0": -0.08, "HISS": -0.03}, "imaginary_wavenumber_cm⁻¹": 70, "zero-point_change_eV": 0.0, "prefactor_THz": {"100 °C": 1.4, "250 °C": 1.4, "400 °C": 1.4}}, {"over_r²SCAN's_highest_eV": {"r²SCAN": -0.13, "HSE06": -0.09, "DD-PBE0": -0.08, "HISS": 0.0}, "imaginary_wavenumber_cm⁻¹": 74, "zero-point_change_eV": -0.01, "prefactor_THz": {"100 °C": 1.9, "250 °C": 1.9, "400 °C": 1.8}}], "rates": {"100 °C": {"prefactor_THz": 1.1, "log10_of_the_rate_per_second": {"r²SCAN": -6.0, "HSE06": -4.6, "DD-PBE0": -4.4, "HISS": -4.1, "HSE06, relaxed": -4.9}, "range_in_decades": 1.8}, "250 °C": {"prefactor_THz": 1.2, "log10_of_the_rate_per_second": {"r²SCAN": -0.8, "HSE06": 0.1, "DD-PBE0": 0.3, "HISS": 0.4, "HSE06, relaxed": -0.1}, "range_in_decades": 1.2}, "400 °C": {"prefactor_THz": 1.2, "log10_of_the_rate_per_second": {"r²SCAN": 2.0, "HSE06": 2.7, "DD-PBE0": 2.8, "HISS": 2.9, "HSE06, relaxed": 2.6}, "range_in_decades": 0.9}}, "notes": ["Its rates count the other saddles given too, while the barrier and the prefactor beside them are those of r²SCAN's highest alone. A height over it is from single points at both saddles, as the search left them, with spin tested only at a narrow gap. Relaxed HSE06 takes HSE06's."]}], "barriers_of_the_other_hops_that_were_found,_in_r²SCAN_at_the_lower_cutoff_eV": [1.52, 1.54, 1.67, 2.0, 2.52], "notes": ["While its hops were searched, it settled 0.26 eV under the first search's lowest form, in r²SCAN, and they start from there."]}], "note_on_the_runs": "A run of rough relaxations has up to four, with the time of all and the steps of the longest.", "run_times": ["rough r²SCAN relaxations of a search, in our DFT code, 12 runs (163 atoms): 86 to 2,160 s each on 4 vCPUs (AMD EPYC, Intel Xeon).", "rough r²SCAN bands, with their saddles and descents, in our DFT code, 40 runs (163 atoms): 250 to 9,852 s each on 4 vCPUs (AMD EPYC, Intel Xeon).", "r²SCAN saddle search and single point, in our DFT code, 2 runs (163 atoms): 709 to 724 s each on 8 vCPUs (Intel Xeon).", "single points in HSE06, DD-PBE0, HISS, with the search for lower states, in our DFT code, 4 runs (163 atoms): 38 to 50 s each on one H100.", "HSE06 saddle search and single point, in our DFT code, 2 runs (163 atoms): 27 to 28 s each on one H100.", "r²SCAN relaxation and single point, in our DFT code, 2 runs (163 atoms): 169 to 198 s each on 8 vCPUs (AMD EPYC).", "HSE06 relaxation and single point, in our DFT code, 2 runs (163 atoms): 26 to 35 s each on one H100.", "the whole cell's rough r²SCAN force constants, by finite differences, in our DFT code, 5 runs (163 atoms): 196 to 216 s each on one H100.", "single points in r²SCAN, HSE06, DD-PBE0, HISS, with the search for lower states, in our DFT code, 3 runs (163 atoms): 40 to 43 s each on one H100."]}